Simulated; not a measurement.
{"subject": "Segregation of Mg to the Σ19 (331)[1-10] symmetric tilt boundary of Cu (fcc)", "series": ["Guests at the Σ19 (331)[1-10] symmetric tilt boundary of Cu (fcc), in which the guest changes", "Mg at the grain boundaries of Cu (fcc), in which the boundary changes", "Mg at the Σ19 (331)[1-10] symmetric tilt boundary of fcc metals, in which the host changes"], "method": "Plane-wave PAW r²SCAN, at a cutoff of 450 eV, with no spin–orbit coupling, zero-point energy or entropy. The periodic cell has 224 sites and one guest for every 1.11 nm² of the boundary, 10.1 Å from its images. Its size is fixed, and its second boundary, whose atoms are held, is 11.7 Å away. The learned potential PET-MAD proposed forms at the boundary from 24 starts. r²SCAN relaxed 7 of those forms, mostly the likeliest to be lowest. The perfect crystal, in a cell of 108 sites, was searched likewise. The starts had the guest both on sites and in holes, and an atom that it replaces goes to the perfect crystal. A guest beside a vacancy wasn't tried, and a large one may lie lower there. Relaxations ran to 0.015 eV/Å, looser than the program's default, on 4 k-points with a Gaussian smearing of 0.25 eV. Each energy is a single point on 24 k-points, at a smearing of 0.15 eV, with a search for lower electronic states, extrapolated to no smearing. In those the program solves a few k-points and interpolates to the rest, which isn't its default, and the search's trials take a coarser mesh. The other cells' meshes are about as dense. The other methods are such single points on r²SCAN's lowest structures, scaled to their own volume of Cu: PBEsol (360 eV, lengths × 0.9964) and RPBE (360 eV, lengths × 1.0269). Neighbours are an element's atoms up to 1.25 times as far as its nearest. A segregation energy is a form's energy less that of the guest's lowest form in the perfect crystal, so a negative one means that the boundary binds it. Whether the guest would dissolve or precipitate isn't tested.", "known_errors": "In our tests on 14 cases in metals, twice the area moved the lowest segregation energy by 0.04 eV on average (6% of the mean size, and at most 0.20 eV), and the change in the work of separation by 0.05 eV on average (5% of the mean size, and at most 0.39 eV). Harder searches on other potentials found a form over 0.05 eV lower, in the bulk or at the boundary, in none of 40 random cases, and on the faces in 1 of 40.", "lab_check": "This sort missed its lab check, of segregation energies in metals. Differences between guests' enthalpies in one metal were off by 0.43 eV, or 139% of their measured size. The median of three of our higher-energy boundaries stood for a polycrystal. Ours is the lowest site's energy at 0 K, while a measurement is made hot, and averages over many sites.", "clean_boundary": {"method": "r²SCAN", "crystal": "fcc", "sigma": 19, "disorientation_deg": 26.53, "energy_J_m2": 0.893, "excess_volume_A": 0.22, "work_of_separation_J_m2": 2.73, "roomiest_hole_radius_A": 2.01, "roomiest_hole_radius_in_the_bulk_A": 1.79, "repeat_in_coincidence_cells": 2, "found_by": "A search of 4,883 trials on interatomic potentials, ranked by the learned PET-MAD, varied the grains' slide, the boundary's number of atoms and its repeat, at the crystal's composition. r²SCAN relaxed the lowest candidates, and this is the lowest of those that ended soundly, or the simplest that ties with it. Another form lies within 3% of its energy."}, "in_the_perfect_crystal": [{"form": "in place of Cu", "r²SCAN": {"site_without_the_guest": {"neighbours": "12 Cu at a mean 2.53 Å", "Voronoi_volume_A3": 11.4}, "guest_to_neighbours_A": {"Cu": [2.58, 2.58, 2.58, 2.58, 2.58, 2.58, 2.58, 2.58, 2.58, 2.58, 2.58, 2.58]}, "guest_Voronoi_volume_A3": 12.2, "largest_move_of_the_host_A": 0.05, "guest_Bader_charge_e": 1.59}}], "at_the_boundary": [{"form": "in place of Cu, 2.3 Å from the plane", "such_places_per_nm2": 7.18, "r²SCAN": {"site_without_the_guest": {"neighbours": "13 Cu at a mean 2.61 Å", "Voronoi_volume_A3": 12.1}, "guest_to_neighbours_A": {"Cu": [2.58, 2.58, 2.64, 2.64, 2.65, 2.65, 2.67, 2.67, 2.68, 2.68, 2.73, 2.74, 2.74]}, "guest_Voronoi_volume_A3": 13.0, "largest_move_of_the_host_A": 0.15, "guest_Bader_charge_e": 1.59, "segregation_energy_eV": -0.35}}, {"form": "in place of Cu, on the plane", "such_places_per_nm2": 7.18, "r²SCAN": {"site_without_the_guest": {"neighbours": "11 Cu at a mean 2.56 Å", "Voronoi_volume_A3": 12.4}, "guest_to_neighbours_A": {"Cu": [2.44, 2.58, 2.59, 2.62, 2.62, 2.62, 2.68, 2.68, 2.79, 2.8, 2.86]}, "guest_Voronoi_volume_A3": 14.0, "largest_move_of_the_host_A": 0.24, "guest_Bader_charge_e": 1.58, "segregation_energy_eV": -0.34}}, {"form": "in place of Cu, 1.7 Å from the plane (the roomiest site)", "such_places_per_nm2": 7.18, "r²SCAN": {"site_without_the_guest": {"neighbours": "10 Cu at a mean 2.51 Å", "Voronoi_volume_A3": 12.4}, "guest_to_neighbours_A": {"Cu": [2.43, 2.54, 2.54, 2.61, 2.61, 2.69, 2.69, 2.73, 2.73, 2.76, 2.9]}, "guest_Voronoi_volume_A3": 13.9, "largest_move_of_the_host_A": 0.25, "guest_Bader_charge_e": 1.58, "segregation_energy_eV": -0.29}}, {"form": "in place of Cu, 1.8 Å from the plane", "such_places_per_nm2": 7.18, "r²SCAN": {"site_without_the_guest": {"neighbours": "11 Cu at a mean 2.51 Å", "Voronoi_volume_A3": 11.7}, "guest_to_neighbours_A": {"Cu": [2.5, 2.51, 2.55, 2.56, 2.57, 2.57, 2.6, 2.6, 2.73, 2.73, 2.8]}, "guest_Voronoi_volume_A3": 13.3, "largest_move_of_the_host_A": 0.22, "guest_Bader_charge_e": 1.58, "segregation_energy_eV": -0.07}}, {"form": "in place of Cu, 3.3 Å from the plane", "such_places_per_nm2": 7.18, "r²SCAN": {"site_without_the_guest": {"neighbours": "12 Cu at a mean 2.54 Å", "Voronoi_volume_A3": 11.6}, "guest_to_neighbours_A": {"Cu": [2.51, 2.55, 2.55, 2.58, 2.58, 2.62, 2.62, 2.63, 2.63, 2.66, 2.67, 2.67]}, "guest_Voronoi_volume_A3": 12.5, "largest_move_of_the_host_A": 0.16, "guest_Bader_charge_e": 1.59, "segregation_energy_eV": -0.07}}, {"form": "in place of Cu, 0.9 Å from the plane", "such_places_per_nm2": 7.18, "r²SCAN": {"site_without_the_guest": {"neighbours": "10 Cu at a mean 2.48 Å", "Voronoi_volume_A3": 11.9}, "guest_to_neighbours_A": {"Cu": [2.47, 2.47, 2.48, 2.49, 2.56, 2.58, 2.58, 2.61, 2.7, 2.7, 2.97]}, "guest_Voronoi_volume_A3": 13.0, "largest_move_of_the_host_A": 0.13, "guest_Bader_charge_e": 1.58, "segregation_energy_eV": -0.03}}, {"form": "in place of Cu, 2.7 Å from the plane (the tightest site)", "such_places_per_nm2": 7.18, "r²SCAN": {"site_without_the_guest": {"neighbours": "12 Cu at a mean 2.51 Å", "Voronoi_volume_A3": 11.1}, "guest_to_neighbours_A": {"Cu": [2.51, 2.51, 2.52, 2.52, 2.55, 2.55, 2.56, 2.56, 2.57, 2.57, 2.57, 2.72]}, "guest_Voronoi_volume_A3": 11.8, "largest_move_of_the_host_A": 0.12, "guest_Bader_charge_e": 1.58, "segregation_energy_eV": 0.18}}], "lowest_form": {"segregation_energy_eV": {"r²SCAN": -0.35, "PBEsol": -0.37, "RPBE": -0.3}, "agreement": "The methods agree on the sign. In r²SCAN, PBEsol and RPBE the boundary binds the guest. They span 0.07 eV, or 19% of the largest."}, "cohesion": {"method": "The cell is parted at the weakest cut that was found for the clean boundary (others may be as weak) by 13 Å of vacuum, with a dipole correction, and relaxed. The change in the work of separation is the guest's energy on the faces less that in its lowest form at the boundary (Rice and Wang's measure), so a positive one strengthens it and a negative one embrittles it. This is ideal brittle parting, with no plasticity, and it matters only as far as the guest gathers there. r²SCAN relaxed 5 of the potential's forms on the faces.", "lab_check": "This sort passed its lab check, of the sign of a guest's effect on cohesion in metals. Most of those measurements are loose, and the size of the change is unchecked.", "with_the_guest_in_its_lowest_form_on_or_just_under_either_face": {"form": "in place of Cu, 0.4 Å beyond the outermost plane of a face", "r²SCAN": {"site_without_the_guest": {"neighbours": "7 Cu at a mean 2.48 Å"}, "guest_off_that_site_A": 0.44, "guest_to_neighbours_A": {"Cu": [2.64, 2.64, 2.64, 2.64, 2.73, 2.73, 2.78]}, "largest_move_of_the_host_A": 0.08, "guest_Bader_charge_e": 1.42, "change_in_work_function_eV": -0.2, "segregation_energy_eV": -0.77}, "change_in_work_of_separation_eV_per_guest": {"r²SCAN": -0.42, "PBEsol": -0.46, "RPBE": -0.14}, "at_this_coverage": {"r²SCAN": {"J_m2": -0.06, "percent_of_the_clean_work": -2.2}}, "agreement": "The methods agree on the sign. In r²SCAN, PBEsol and RPBE it lowers the work of separation of the boundary. They span 0.32 eV, or 70% of the largest."}, "with_the_guest_left_where_that_cut_finds_it": "That cut misses the guest, which stays 2.3 Å under a face."}, "structure": {"about": "The lowest form at the boundary, relaxed in r²SCAN, in Å, from the guest outwards. The boundary is normal to z.", "cell": [[10.113, 0.0, 0.0], [5.057, 11.021, 0.0], [0.0, 0.0, 23.415]], "atoms": "Mg 0.00 0.00 0.00; Cu 2.58 0.03 0.01; Cu -2.58 0.03 0.01; Cu 1.29 -1.81 1.43; Cu -1.30 -1.80 1.43; Cu 1.29 2.23 0.58; Cu -1.30 2.23 0.58; Cu -1.29 -2.08 -1.07; Cu 1.29 -2.08 -1.07; Cu 1.29 1.45 -1.86; Cu -1.28 1.45 -1.86; Cu 0.00 -0.60 -2.67; Cu -1.29 0.59 2.35; Cu 1.29 0.59 2.35; Cu 0.00 -1.26 3.39; Cu 0.00 -3.61 0.48; Cu -2.52 -0.59 -2.62; Cu 2.52 -0.59 -2.62; Cu 0.00 3.49 -1.20; Cu 3.80 -1.74 1.38; Cu -3.80 -1.74 1.38; Cu 0.00 4.25 1.18; Cu 3.80 2.21 0.56; Cu -3.80 -2.03 -1.05; Cu -3.80 2.21 0.56; Cu 3.80 -2.03 -1.05; Cu -2.54 -1.27 3.41; Cu 2.54 -1.27 3.41; Cu 3.80 1.42 -1.82; Cu -3.80 1.42 -1.82; Cu 2.55 -3.63 0.48; Cu -2.55 -3.63 0.48; Cu 0.00 1.93 4.04; Cu -3.80 0.59 2.32; Cu 3.80 0.59 2.32; Cu -2.54 3.51 -1.21; Cu 2.54 3.52 -1.21; Cu 0.00 -4.03 -2.04; Cu -1.26 0.86 -4.29; Cu 1.27 0.86 -4.29; Cu 1.27 -2.59 -3.59; Cu -1.27 -2.59 -3.59; Cu 0.00 2.91 -3.58; Cu 5.06 0.04 -0.01; Cu 2.54 4.27 1.18; Cu -2.54 4.27 1.18; Cu -2.53 1.94 4.05; Cu -1.26 3.84 3.20; Cu 2.54 1.94 4.04; Cu 1.27 3.84 3.20; Cu -1.26 0.06 5.01; Cu 1.27 0.06 5.01; Cu -2.54 -4.04 -2.03; Cu 2.54 -4.04 -2.03; Cu -2.53 2.92 -3.58; Cu 2.54 2.92 -3.58; Cu 0.00 -1.16 -5.16; Cu -1.26 -3.29 4.02; Cu 1.27 -3.29 4.02; Cu 1.26 -4.87 2.24; Cu -1.26 -4.87 2.24; Cu -1.26 -5.48 -0.47; Cu 1.26 -5.48 -0.47; Cu -5.06 -0.59 -2.63; Cu -3.79 0.86 -4.27; Cu 3.79 0.86 -4.27; Cu -3.79 -2.58 -3.58; Cu 3.79 -2.58 -3.58; Cu -2.53 -1.15 -5.14; Cu 2.53 -1.15 -5.14; Cu -1.26 4.97 -2.88; Cu 1.26 4.97 -2.88; Cu 0.00 -1.97 5.77; Cu -5.06 -1.27 3.40; Cu -5.06 -3.62 0.50; Cu 5.06 3.52 -1.21; Cu -3.79 0.06 5.01; Cu 3.80 0.06 5.01; Cu 3.80 3.85 3.20; Cu 0.00 2.33 -5.95; Cu -3.79 -3.30 4.03; Cu 0.00 -4.59 -4.53; Cu -3.80 -4.89 2.25; Cu -2.53 -1.97 5.78; Cu 2.53 -1.97 5.78; Cu -3.80 -5.50 -0.47; Cu 5.06 4.25 1.17; Cu -1.26 3.50 5.62; Cu 0.00 1.51 6.57; Cu 1.27 3.50 5.62; Cu 5.06 1.94 4.04; Cu -5.06 -4.02 -2.02; Cu -1.26 0.31 -6.72; Cu 1.27 0.31 -6.72; Cu 5.06 2.91 -3.58; Cu -2.53 2.33 -5.95; Cu 2.53 2.33 -5.95; Cu 3.79 4.98 -2.89; Cu -2.53 -4.59 -4.52; Cu 2.53 -4.59 -4.52; Cu -1.27 -3.15 -6.10; Cu 1.27 -3.15 -6.10; Cu -1.26 4.42 -5.32; Cu 1.26 4.42 -5.32; Cu 0.00 -5.44 4.60; Cu -2.53 1.51 6.57; Cu 2.53 1.51 6.57; Cu -5.06 -1.15 -5.14; Cu -1.26 -0.51 7.43; Cu 1.27 -0.51 7.43; Cu -2.53 -5.45 4.60; Cu 2.53 -5.45 4.60; Cu 3.80 3.51 5.62; Cu -1.26 -4.06 6.40; Cu 1.27 -4.06 6.40; Cu -3.79 0.31 -6.71; Cu 3.79 0.31 -6.71; Cu 0.00 -1.57 -7.67; Cu -3.79 -3.14 -6.09; Cu 3.80 4.42 -5.32; Cu -5.05 -1.97 5.77; Cu 6.32 3.85 3.20; Cu 5.06 2.33 -5.94; Cu -6.32 -3.30 4.03; Cu -5.06 -4.59 -4.52; Cu -2.53 -1.57 -7.67; Cu 2.53 -1.57 -7.67; Cu -6.32 -4.89 2.25; Cu -3.79 -0.50 7.43; Cu 3.80 -0.50 7.43; Cu -6.31 -5.50 -0.47; Cu 5.06 1.52 6.57; Cu -3.79 -4.06 6.40; Cu 0.00 1.64 -8.33; Cu 0.00 -2.57 8.14; Cu 6.32 4.98 -2.89; Cu -1.26 3.66 -7.70; Cu 1.27 3.66 -7.70; Cu 0.00 4.94 7.20; Cu -5.05 -5.45 4.60; Cu -1.26 2.94 8.14; Cu 1.27 2.94 8.14; Cu 0.00 -5.21 -7.13; Cu -2.53 1.64 -8.33; Cu 2.53 1.64 -8.33; Cu -2.53 -2.57 8.14; Cu 2.53 -2.57 8.14; Cu -2.53 4.94 7.20; Cu 2.53 4.94 7.20; Cu 0.00 0.94 9.07; Cu 6.32 3.51 5.62; Cu -2.53 -5.21 -7.12; Cu 2.53 -5.21 -7.12; Cu -1.26 -3.47 -8.51; Cu 1.27 -3.47 -8.51; Cu -5.05 -1.57 -7.67; Cu -6.32 -3.14 -6.09; Cu 3.80 3.66 -7.70; Cu 6.32 4.42 -5.32; Cu 3.79 2.94 8.14; Cu -2.53 0.94 9.07; Cu 2.53 0.94 9.07; Cu -1.26 -0.25 -9.39; Cu 1.27 -0.25 -9.39; Cu -6.32 -4.06 6.40; Cu 5.06 1.64 -8.33; Cu -5.05 -2.57 8.14; Cu -3.79 -3.47 -8.51; Cu -1.26 -1.08 9.87; Cu 1.27 -1.08 9.87; Cu -1.26 -4.63 8.84; Cu 1.27 -4.63 8.84; Cu 5.06 4.95 7.20; Cu -3.79 -0.25 -9.39; Cu 3.80 -0.25 -9.39; Cu -5.05 -5.21 -7.12; Cu 5.06 0.94 9.07; Cu 6.32 3.66 -7.70; Cu -1.26 2.04 -10.35; Cu 1.27 2.04 -10.35; Cu -3.79 -1.08 9.87; Cu 3.79 -1.08 9.87; Cu 0.00 4.37 9.70; Cu -3.79 -4.64 8.84; Cu 6.32 2.94 8.14; Cu -1.26 5.26 -9.47; Cu 1.27 5.26 -9.47; Cu -2.53 4.37 9.70; Cu 2.53 4.37 9.70; Cu 0.00 -3.17 10.50; Cu -1.26 2.37 10.65; Cu 1.27 2.37 10.65; Cu -6.32 -3.47 -8.51; Cu -3.79 2.04 -10.35; Cu 3.80 2.04 -10.35; Cu 0.00 -3.87 -10.53; Cu -2.53 -3.17 10.50; Cu 2.53 -3.17 10.50; Cu -1.26 -1.85 -11.16; Cu 1.27 -1.85 -11.16; Cu 3.80 5.26 -9.47; Cu -2.53 -3.87 -10.53; Cu 2.53 -3.87 -10.53; Cu -3.79 2.38 10.65; Cu 3.80 2.38 10.65; Cu 0.00 0.30 11.67; Cu 5.06 4.37 9.70; Cu -6.32 -4.64 8.84; Cu 0.00 3.94 -11.19; Cu -3.79 -1.85 -11.16; Cu 3.80 -1.85 -11.16; Cu -2.53 0.30 11.67; Cu 2.53 0.30 11.67; Cu -5.06 -3.17 10.50; Cu -2.53 3.94 -11.19; Cu 2.53 3.94 -11.19; Cu -5.05 -3.87 -10.53; Cu -1.26 -5.20 11.27; Cu 1.27 -5.20 11.27; Cu 6.32 5.26 -9.47; Cu 5.06 0.30 11.68; Cu 5.06 3.94 -11.19; Cu -3.79 -5.20 11.27; Cu -6.32 -5.20 11.27"}, "run_times": ["relaxations with the learned potential PET-MAD, which propose the guest's sites, 3 runs (108 to 224 atoms): 161 to 530 s each on 16 vCPUs (AMD EPYC).", "r²SCAN relaxation, 4 runs (108 to 109 atoms): 95 to 590 s each on 8 vCPUs (AMD EPYC).", "r²SCAN single point, with a search for lower electronic states, in the DFT code (108 atoms): 354 s on 16 vCPUs (AMD EPYC).", "r²SCAN single point, with a search for lower electronic states, in the DFT code, 2 runs (108 to 224 atoms): 30 to 93 s each on one H200.", "PBEsol stresses of the perfect crystal, for its lattice, in the DFT code (1 atoms): 4 s on 16 vCPUs (AMD EPYC).", "PBEsol single point, with a search for lower electronic states, in the DFT code, 2 runs (108 atoms): 319 to 541 s each on 8 vCPUs (AMD EPYC).", "RPBE stresses of the perfect crystal, for its lattice, in the DFT code (1 atoms): 5 s on 16 vCPUs (AMD EPYC).", "RPBE single point, with a search for lower electronic states, in the DFT code, 2 runs (108 atoms): 466 to 658 s each on 8 vCPUs (AMD EPYC).", "r²SCAN relaxation, 10 runs (224 atoms): 172 to 714 s each on 16 vCPUs (AMD EPYC, AMD EPYC 9755, Intel Xeon).", "r²SCAN single point, with a search for lower electronic states, in the DFT code, 8 runs (224 atoms): 806 to 1,401 s each on 32 vCPUs (AMD EPYC, Intel Xeon).", "PBEsol single point, with a search for lower electronic states, in the DFT code (224 atoms): 930 s on 32 vCPUs (Intel Xeon).", "PBEsol single point, with a search for lower electronic states, in the DFT code, 2 runs (224 atoms): 33 to 48 s each on one H200.", "RPBE single point, with a search for lower electronic states, in the DFT code (224 atoms): 528 s on 32 vCPUs (AMD EPYC).", "RPBE single point, with a search for lower electronic states, in the DFT code, 2 runs (224 atoms): 34 to 49 s each on one H200.", "r²SCAN relaxation, 6 runs (224 to 225 atoms): 190 to 541 s each on 32 vCPUs (AMD EPYC, Intel Xeon).", "r²SCAN single point, with a search for lower electronic states, in the DFT code, 3 runs (224 atoms): 90 to 95 s each on one H100.", "PBEsol single point, with a search for lower electronic states, in the DFT code, 2 runs (224 atoms): 46 to 47 s each on one H100.", "RPBE single point, with a search for lower electronic states, in the DFT code, 2 runs (224 atoms): 46 to 48 s each on one H100."]}